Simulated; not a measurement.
{"series": "The (10-10) films of Ti (hcp) with both faces ending in Ti that, as cut, lies 0.85 Å above the next layer", "what_changes": "the thickness", "about": "These values are gathered from the members' own records, and the series may have further members that aren't given here. A pair of members is compared in the methods that have both. The methods disagree on it if two put it in opposite orders, each by more than any stated margin, and it's otherwise too close to tell if one is within that margin. Signs are counted likewise. A percentage is null where the mean size is within the margin. Agreement between methods doesn't show that they're right.", "quantities": [{"quantity": "the ballistic conductance per area along [1-210], in 1/(fΩ m²)", "methods_and_checks": ["Plane-wave DFT in VASP, for perfect, free-standing cuts through the crystal, relaxed in r²SCAN in their shortest repeat, and scaled to each other method's lattice. Sizes are nominal. The ballistic conductance counts the open channels at 300 K, and isn't a resistivity. It hasn't been checked against measurements."], "members": [{"member": "0.51 nm, of Ti4", "note": "A start with moments didn't settle or gave no result, so a lower magnetic state may be missed. It has moments in r²SCAN, unlike the bulk in these runs. r²SCAN tends to overestimate a metal's moments, so they may be too large or spurious. The methods differ by over half on the largest moment, which is part of their spread.", "r²SCAN": 0.841, "PBEsol": 1.15, "RPBE": 1.08}, {"member": "0.76 nm, of Ti6", "note": "A start with moments didn't settle or gave no result, so a lower magnetic state may be missed. The density hadn't fully settled in the relaxation's last step, so the structure and the moments that are listed with it are less sure. It has moments in r²SCAN, unlike the bulk in these runs. r²SCAN tends to overestimate a metal's moments, so they may be too large or spurious. The methods differ by over half on the largest moment, which is part of their spread.", "r²SCAN": 0.529, "PBEsol": 1.06, "RPBE": 0.853}, {"member": "1.27 nm, of Ti10", "note": "It has moments in r²SCAN, unlike the bulk in these runs. r²SCAN tends to overestimate a metal's moments, so they may be too large or spurious. The methods differ by over half on the largest moment, which is part of their spread.", "r²SCAN": 0.554, "PBEsol": 0.792, "RPBE": 0.67}, {"member": "1.78 nm, of Ti14", "note": "It has moments in r²SCAN, unlike the bulk in these runs. r²SCAN tends to overestimate a metal's moments, so they may be too large or spurious. The methods differ by over half on the largest moment, which is part of their spread.", "r²SCAN": 0.556, "PBEsol": 0.679, "RPBE": 0.623}, {"member": "3.05 nm, of Ti24", "note": "It has moments in r²SCAN, unlike the bulk in these runs. r²SCAN tends to overestimate a metal's moments, so they may be too large or spurious.", "PBEsol": 0.631, "RPBE": 0.588}], "agreement": {"margin": 0.02, "all methods": {"on_each_member's_sign": {"agree": 5, "disagree": 0}, "on_each_pair's_order": {"agree": 7, "disagree": 2, "too_close_to_tell": 1}}, "RPBE against PBEsol": {"on_each_member's_sign": {"agree": 5, "disagree": 0}, "on_each_pair's_order": {"agree": 10, "disagree": 0}, "mean_difference": -0.0996, "mean_absolute_difference_as_percent_of_the_mean_size": 11.5, "mean_absolute_difference_in_changes_between_members_as_percent_of_their_mean_size": 27.8}, "r²SCAN against PBEsol": {"on_each_member's_sign": {"agree": 4, "disagree": 0}, "on_each_pair's_order": {"agree": 3, "disagree": 2, "too_close_to_tell": 1}, "mean_difference": -0.3, "mean_absolute_difference_as_percent_of_the_mean_size": 32.6, "mean_absolute_difference_in_changes_between_members_as_percent_of_their_mean_size": 77.0}}}, {"quantity": "the ballistic conductance per area along [0001], in 1/(fΩ m²)", "methods_and_checks": ["Plane-wave DFT in VASP, for perfect, free-standing cuts through the crystal, relaxed in r²SCAN in their shortest repeat, and scaled to each other method's lattice. Sizes are nominal. The ballistic conductance counts the open channels at 300 K, and isn't a resistivity. It hasn't been checked against measurements."], "members": [{"member": "0.51 nm, of Ti4", "note": "A start with moments didn't settle or gave no result, so a lower magnetic state may be missed. It has moments in r²SCAN, unlike the bulk in these runs. r²SCAN tends to overestimate a metal's moments, so they may be too large or spurious. The methods differ by over half on the largest moment, which is part of their spread.", "r²SCAN": 0.933, "PBEsol": 0.966, "RPBE": 0.913}, {"member": "0.76 nm, of Ti6", "note": "A start with moments didn't settle or gave no result, so a lower magnetic state may be missed. The density hadn't fully settled in the relaxation's last step, so the structure and the moments that are listed with it are less sure. It has moments in r²SCAN, unlike the bulk in these runs. r²SCAN tends to overestimate a metal's moments, so they may be too large or spurious. The methods differ by over half on the largest moment, which is part of their spread.", "r²SCAN": 0.486, "PBEsol": 0.752, "RPBE": 0.614}, {"member": "1.27 nm, of Ti10", "note": "It has moments in r²SCAN, unlike the bulk in these runs. r²SCAN tends to overestimate a metal's moments, so they may be too large or spurious. The methods differ by over half on the largest moment, which is part of their spread.", "r²SCAN": 0.548, "PBEsol": 0.583, "RPBE": 0.499}, {"member": "1.78 nm, of Ti14", "note": "It has moments in r²SCAN, unlike the bulk in these runs. r²SCAN tends to overestimate a metal's moments, so they may be too large or spurious. The methods differ by over half on the largest moment, which is part of their spread.", "r²SCAN": 0.57, "PBEsol": 0.536, "RPBE": 0.503}, {"member": "3.05 nm, of Ti24", "note": "It has moments in r²SCAN, unlike the bulk in these runs. r²SCAN tends to overestimate a metal's moments, so they may be too large or spurious.", "PBEsol": 0.58, "RPBE": 0.542}], "agreement": {"margin": 0.02, "all methods": {"on_each_member's_sign": {"agree": 5, "disagree": 0}, "on_each_pair's_order": {"agree": 6, "disagree": 3, "too_close_to_tell": 1}}, "RPBE against PBEsol": {"on_each_member's_sign": {"agree": 5, "disagree": 0}, "on_each_pair's_order": {"agree": 8, "disagree": 0, "too_close_to_tell": 2}, "mean_difference": -0.0692, "mean_absolute_difference_as_percent_of_the_mean_size": 10.1, "mean_absolute_difference_in_changes_between_members_as_percent_of_their_mean_size": 24.8}, "r²SCAN against PBEsol": {"on_each_member's_sign": {"agree": 4, "disagree": 0}, "on_each_pair's_order": {"agree": 3, "disagree": 3}, "mean_difference": -0.075, "mean_absolute_difference_as_percent_of_the_mean_size": 13.0, "mean_absolute_difference_in_changes_between_members_as_percent_of_their_mean_size": 61.8}}}, {"quantity": "the excess energy over the bulk and any surplus element, for the nominal surface, as a mean of both faces, in J/m²", "methods_and_checks": ["Plane-wave DFT in VASP, for perfect, free-standing cuts through the crystal, relaxed in r²SCAN in their shortest repeat, and scaled to each other method's lattice. Sizes are nominal. The ballistic conductance counts the open channels at 300 K, and isn't a resistivity. It hasn't been checked against measurements."], "members": [{"member": "0.51 nm, of Ti4", "note": "A start with moments didn't settle or gave no result, so a lower magnetic state may be missed. It has moments in r²SCAN, unlike the bulk in these runs. r²SCAN tends to overestimate a metal's moments, so they may be too large or spurious. The methods differ by over half on the largest moment, which is part of their spread.", "r²SCAN": 2.14, "PBEsol": 2.24, "RPBE": 1.88}, {"member": "0.76 nm, of Ti6", "note": "A start with moments didn't settle or gave no result, so a lower magnetic state may be missed. The density hadn't fully settled in the relaxation's last step, so the structure and the moments that are listed with it are less sure. It has moments in r²SCAN, unlike the bulk in these runs. r²SCAN tends to overestimate a metal's moments, so they may be too large or spurious. The methods differ by over half on the largest moment, which is part of their spread.", "r²SCAN": 2.12, "PBEsol": 2.2, "RPBE": 1.86}, {"member": "1.27 nm, of Ti10", "note": "It has moments in r²SCAN, unlike the bulk in these runs. r²SCAN tends to overestimate a metal's moments, so they may be too large or spurious. The methods differ by over half on the largest moment, which is part of their spread.", "r²SCAN": 2.13, "PBEsol": 2.22, "RPBE": 1.87}, {"member": "1.78 nm, of Ti14", "note": "It has moments in r²SCAN, unlike the bulk in these runs. r²SCAN tends to overestimate a metal's moments, so they may be too large or spurious. The methods differ by over half on the largest moment, which is part of their spread.", "r²SCAN": 2.13, "PBEsol": 2.22, "RPBE": 1.87}, {"member": "3.05 nm, of Ti24", "note": "It has moments in r²SCAN, unlike the bulk in these runs. r²SCAN tends to overestimate a metal's moments, so they may be too large or spurious.", "PBEsol": 2.22, "RPBE": 1.87}], "agreement": {"margin": 0.03, "all methods": {"on_each_member's_sign": {"agree": 5, "disagree": 0}, "on_each_pair's_order": {"agree": 0, "disagree": 0, "too_close_to_tell": 10}}, "RPBE against PBEsol": {"on_each_member's_sign": {"agree": 5, "disagree": 0}, "on_each_pair's_order": {"agree": 0, "disagree": 0, "too_close_to_tell": 10}, "mean_difference": -0.35, "mean_absolute_difference_as_percent_of_the_mean_size": 15.8, "mean_absolute_difference_in_changes_between_members_as_percent_of_their_mean_size": null}, "r²SCAN against PBEsol": {"on_each_member's_sign": {"agree": 4, "disagree": 0}, "on_each_pair's_order": {"agree": 0, "disagree": 0, "too_close_to_tell": 6}, "mean_difference": -0.09, "mean_absolute_difference_as_percent_of_the_mean_size": 4.1, "mean_absolute_difference_in_changes_between_members_as_percent_of_their_mean_size": null}}}]}